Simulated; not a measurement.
{"formula": "Ba10LaBi9O30", "space_group": "P-1", "property": "band gap", "method": {"name": "HSE06, without phonons or spin–orbit coupling, but for the values that name the coupling", "program": "dft", "known_error": "In our tests on 150 semiconductors to which it gave 1 to 4 eV, HSE06 missed the measured gap by 0.3 eV on average, and was up to about 1 eV too narrow in ionic ones."}, "notes": ["Whether the gap is direct is left open, since the calculated cell is nearly 5 copies of a smaller one, whose bands it folds together.", "The change that spin–orbit coupling makes to the gap is from HSE06 made self-consistent with it.", "In our tests on 16 gaps under 4 eV, HSE06 with the coupling was 0.2 eV narrower than measured on average, and it can be 1 eV narrower in an ionic crystal."], "values": {"band_gap_eV": 1.17, "gap_type": null, "least_direct_gap_eV": null, "band_gap_with_spin_orbit_eV": 1.09}, "structure": {"cell": {"a": 8.755, "b": 10.663, "c": 10.668, "alpha": 80.21, "beta": 66.13, "gamma": 66.23}, "sites": [["Ba", "2i", 0.0452, 0.3053, 0.1045], ["Ba", "2i", 0.1567, 0.8961, 0.301], ["Ba", "2i", 0.2454, 0.502, 0.5013], ["Ba", "2i", 0.3598, 0.0977, 0.6957], ["Ba", "2i", 0.448, 0.6982, 0.9012], ["La", "1a", 0, 0, 0], ["Bi", "1d", 0.5, 0, 0], ["Bi", "2i", 0.0981, 0.5999, 0.2015], ["Bi", "2i", 0.1992, 0.2003, 0.4003], ["Bi", "2i", 0.3009, 0.7984, 0.5998], ["Bi", "2i", 0.3987, 0.3995, 0.8001], ["O", "2i", 0.008, 0.1971, 0.8624], ["O", "2i", 0.0335, 0.3379, 0.5905], ["O", "2i", 0.0707, 0.7675, 0.6099], ["O", "2i", 0.1329, 0.4343, 0.7825], ["O", "2i", 0.168, 0.8598, 0.8053], ["O", "2i", 0.1973, 0.004, 0.5321], ["O", "2i", 0.2041, 0.3925, 0.2661], ["O", "2i", 0.2306, 0.534, 0.994], ["O", "2i", 0.2767, 0.9617, 0.013], ["O", "2i", 0.3316, 0.6295, 0.1859], ["O", "2i", 0.3607, 0.0669, 0.2075], ["O", "2i", 0.3913, 0.2041, 0.9295], ["O", "2i", 0.405, 0.5924, 0.6653], ["O", "2i", 0.4358, 0.7357, 0.3906], ["O", "2i", 0.4675, 0.1703, 0.4143]], "relaxed_in": "r²SCAN", "starting_structure": "a guess, made by putting other elements into another crystal's structure, and relaxing or resizing it with learned potentials"}, "ground_state": {"method": "r²SCAN", "program": "dft", "energy_above_hull_meV_per_atom": 0, "band_gap_eV": 0.75, "band_gap_with_spin_orbit_eV": 0.68, "magnetic_order": "none"}, "run_times": {"this_property": ["HSE06 single point with band energies, 2 runs (50 atoms): 86 s (12 k-points, bands at 10 k-points) and 2.4 min (8 k-points, bands at 3 k-points) on 32 vCPUs.", "HSE06+SOC single point with band energies (50 atoms, 8 k-points, bands at 3 k-points): 7.4 min on 32 vCPUs (AMD EPYC).", "Together these used 6.0 vCPU-hours."]}}